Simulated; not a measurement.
{"property": "energy of slip along a plane", "host": "Ti", "host_structure": "hcp", "slip": "slip by 1/3[1 -1 0 0] on (0 0 0 1)", "condition": "−2% of biaxial strain", "series": ["The slip by 1/3[1 -1 0 0] on (0 0 0 1) in hcp Ti, by biaxial strain"], "definition": "It's the generalised stacking-fault energy: the excess over the perfect crystal, for each unit of area, as the crystal above a plane slips on that below. Its highest value is the unstable fault energy, and isn't a dislocation's Peierls barrier. On the straight path the atoms and the cell relax only along the normal. No atom relaxes along the vector, and the plane keeps its smallest cell, so a lower route may exist. The strain lies in the fault's plane, and the crystal is free along the normal.", "method": "r²SCAN, with plane waves and PAW, in a leaning periodic cell of 10 atoms with no vacuum, and one slip plane in its 24 Å. The learned potential PET-MAD mapped 77 shifts, up to 0.6 Å to either side of the straight path, in the unstrained neutral crystal. It found no route over 4% lower, and r²SCAN's top fell by under 2% when it was shaken and freed sideways. The plane waves faded out smoothly about a cutoff of 360 eV, with Gaussian smearing of 0.2 eV, and energies are taken to zero width. It was relaxed on 16×16×2 k-points, and its energy is on 30×30×4. The DFT code's search for lower electronic states ran on each final structure, and included magnetic ones. PBEsol, RPBE and LDA repeated the highest points and the end as single points on r²SCAN's structures, at 330, 330 and 330 eV. The structures were scaled by 0.989 for PBEsol, 1.011 for RPBE and 0.976 for LDA, which brings the pure host to that functional's own volume. There is no spin–orbit coupling, and no vibration or temperature. Neighbours are listed out to 3.51 Å, or to 1.22 times the nearest one's distance if that is more.", "known_errors": "The energy of slip hasn't been checked against measurements. Cells half as long again moved six curves' tops by 0.3% on average. A search on a wider grid, with about four times the points, found no lower unbroken path for any of 20 curves drawn at random. The effect of strain or of carriers hasn't been checked against measurements.", "doubts": ["Some of these results are doubtful; see the notes after them."], "geometry_r2SCAN": {"vector_in_the_printed_cells_ang": [0.0, 1.661, 0.0], "its_length_ang": 1.661, "gap_between_the_atomic_planes_ang": 2.356}, "straight_path": {"highest_energy_mJ_per_m2": {"r2SCAN": 444, "PBEsol": 388, "RPBE": 379, "LDA": 372}, "agreement": "The methods agree on the sign. They span 72, or 18% of their mean size.", "its_share_of_the_vector": 0.74, "steepest_slope_r2SCAN_GPa": 6.31, "curve_r2SCAN": {"share_of_the_vector": [0.1, 0.2, 0.3, 0.4, 0.5, 0.6, 0.7, 0.74, 0.8, 0.9, 1.0], "energy_mJ_per_m2": [27.2, 100, 200, 297, 361, 391, 424, 444, 415, 355, 331], "restoring_stress_GPa": [2.99, 5.01, 5.77, 4.92, 2.46, 1.66, 1.19, -0.89, -3.26, -2.4, 0.0], "expansion_along_the_normal_ang": [0.0, 0.01, 0.03, 0.05, 0.08, 0.1, 0.1, 0.08, 0.07, 0.07, 0.07], "largest_moment_muB": [0.0, 0.0, 0.0, 0.2, 0.45, 0.53, 0.47, 0.29, 0.0, 0.0, 0.0], "shortest_distance_across_the_plane_ang": ["Ti–Ti 2.84", "Ti–Ti 2.83", "Ti–Ti 2.83", "Ti–Ti 2.84", "Ti–Ti 2.85", "Ti–Ti 2.85", "Ti–Ti 2.87", "Ti–Ti 2.85", "Ti–Ti 2.85", "Ti–Ti 2.86", "Ti–Ti 2.90"]}, "at_the_highest_point_r2SCAN": {"on_the_coarser_mesh_mJ_per_m2": 454, "nearest_inequivalent_atoms": [{"element": "Ti", "height_ang": -3.56, "neighbours_ang": "3 Ti at 2.872, 6 Ti at 2.877, 3 Ti at 2.896", "moment_muB": -0.03}, {"element": "Ti", "height_ang": -1.22, "neighbours_ang": "2 Ti at 2.855, 3 Ti at 2.872, 6 Ti at 2.877, 1 Ti at 3.210", "moment_muB": 0.29}], "cell_ang": [[2.877, 0.0, 0.0], [1.439, 2.492, 0.0], [0.0, 1.229, 23.639]], "atoms_ang": ["Ti 1.439 0.831 1.131", "Ti 2.877 1.661 3.484", "Ti 1.439 0.831 5.856", "Ti 2.877 1.661 8.199", "Ti 1.439 2.060 10.632", "Ti 2.877 2.890 12.976", "Ti 1.439 2.060 15.348", "Ti 2.877 2.890 17.701", "Ti 1.439 2.060 20.056", "Ti 2.877 2.890 22.415"]}}, "energy_at_the_straight_path's_end_mJ_per_m2": {"r2SCAN": 331, "PBEsol": 312, "RPBE": 285, "LDA": 318}, "perfect_crystal_r2SCAN": {"space_group": "P6_3/mmc (194)", "unstrained_cell_to_which_the_indices_refer": {"a_ang": 2.936, "b_ang": 2.936, "c_ang": 4.639, "alpha": 90.0, "beta": 90.0, "gamma": 120.0}, "bulk_modulus_at_fixed_shape_and_sites_GPa": 117, "stress_xx_yy_zz_GPa_tension_positive": [-4.6, -4.6, 0.0], "atoms": [{"element": "Ti", "neighbours_ang": "6 Ti at 2.877, 6 Ti at 2.883"}]}, "notes_on_the_results": {"doubts": ["r²SCAN gave atoms moments of up to 0.53 μB, though the host isn't a magnet. It tends to overstate metals' magnetism."]}, "run_times": ["r²SCAN relaxation of the perfect crystal, in the DFT code (2 atoms): 17 s on 8 vCPUs (AMD EPYC).", "a search of paths of slip on the learned potential PET-MAD (6 atoms): 24 s on 16 vCPUs (Intel Xeon).", "r²SCAN single points of the perfect crystal, in the DFT code (10 atoms): 44 s on 8 vCPUs (AMD EPYC).", "r²SCAN relaxations and single points along a slip, in the DFT code, 3 runs (10 atoms): 864 to 3,878 s each on 16 vCPUs (Intel Xeon).", "PBEsol search for the perfect crystal's volume, in the DFT code (2 atoms): 5 s on 8 vCPUs (AMD EPYC).", "PBEsol single points on r²SCAN's structures, in the DFT code (10 atoms): 101 s on 16 vCPUs (AMD EPYC).", "RPBE search for the perfect crystal's volume, in the DFT code (2 atoms): 7 s on 8 vCPUs (AMD EPYC).", "RPBE single points on r²SCAN's structures, in the DFT code (10 atoms): 266 s on 16 vCPUs (Intel Xeon).", "LDA search for the perfect crystal's volume, in the DFT code (2 atoms): 5 s on 8 vCPUs (AMD EPYC).", "LDA single points on r²SCAN's structures, in the DFT code (10 atoms): 174 s on 16 vCPUs (Intel Xeon)."]}